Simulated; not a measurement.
{"formula": "Ce2CmN3", "space_group": "Immm", "property": "orbital make-up of the electronic states", "method": {"name": "r²SCAN, with Löwdin's projections of the states", "program": "our DFT code", "known_error": "In our tests on 61 crystals, our DFT code and VASP agreed within 0.05 eV on a centre and 1 point on a share nine times in ten, but another choice of orbitals often changes a share by 10 to 60% of itself, and typically moves a centre by 0.1 eV, or by 0.3 for an early metal's d and 0.7 for a metal's p."}, "notes": ["Our DFT code projects the states on free atoms' orbitals, made orthogonal by Löwdin's method, and our own script averages over energy, so counts and shares are approximate.", "A shell's centre is the mean energy of the middle 80% of its filled states, over all its element's atoms, and its marks are the means around their 10% and 90% points. Its count includes its share of the bonds, so a formally empty shell has one too.", "What a shell has below the lowest energy that is counted, as in the 2s bands of N, O and F, is left out, so its count can be short.", "Energies are from the Fermi level, and states are counted down to −12 eV. A shell may have gaps between its marks, so its centre is a mean and needn't be a level. Weight in a distant band can pull a mark far out, and the centre too.", "In reality the 5f states of Cm are much changed by spin–orbit coupling and by correlation, which are left out, so their figures are only a rough guide.", "Densities of states are of both spins, and are converged to about 5%, except beside narrow peaks and in dips. Those at the Fermi level are averaged over about 0.1 eV, so beside a steep edge they take in its tail.", "The rest of the states lies in shells that aren't named, such as most elements' outer s, or in no orbital, as between the atoms. Most metals' empty p shells aren't projected on, so their neighbours' counts and shares take in part of that weight.", "The d shells of Ce and Cm are wide enough to take in part of the neighbours' states, so their weight in the filled states and at the Fermi level can be too high.", "These states are calculated without spin–orbit coupling, which would split Ce 4f.", "The remaining notes are on the crystal's structure and ground state.", "Nearly all the compounds of Cm from which the hull is built are copies of like elements' compounds, so a missing competing phase is likelier than usual.", "r²SCAN leaves the 4f electron of trivalent Ce at the Fermi level, which can make an insulator a metal. A partly filled 4f shell has several states in r²SCAN, and a calculation can end in one that is up to 0.1 eV per atom above the lowest.", "r²SCAN can give a metal moments that are too large, or that the real one lacks, and can choose the wrong order."], "caution": "The crystal's structure or ground state is in some doubt; see the notes after the results.", "structure": {"cell": {"a": 3.575, "b": 5.072, "c": 10.746}, "sites": [["Ce", "4i", 0, 0, 0.3334], ["Cm", "2a", 0, 0, 0], ["N", "2d", 0.5, 0, 0.5], ["N", "4j", 0.5, 0, 0.1681]], "relaxed_in": "r²SCAN", "starting_structure": "a guess, made by putting other elements into another crystal's structure, with its cell estimated from like compounds, by learned potentials and a fit to DFT's volumes"}, "values": {"filled_shells": {"Ce 5d": {"electrons_per_atom": 1.6, "centre_eV": -2.83, "lower_mark_eV": -4.2, "upper_mark_eV": -0.9}, "Ce 4f": {"electrons_per_atom": 1.0, "centre_eV": -0.94, "lower_mark_eV": -3.1, "upper_mark_eV": -0.1}, "Cm 6d": {"electrons_per_atom": 1.5, "centre_eV": -2.72, "lower_mark_eV": -4.1, "upper_mark_eV": -0.6}, "Cm 5f": {"electrons_per_atom": 7.1, "centre_eV": -2.9, "lower_mark_eV": -3.6, "upper_mark_eV": -2.0}, "N 2p": {"electrons_per_atom": 3.9, "centre_eV": -2.88, "lower_mark_eV": -4.1, "upper_mark_eV": -1.8}}, "states_at_the_fermi_level_per_eV_per_atom": 0.62, "mean_states_per_eV_per_atom_in_ranges_from_the_fermi_level": {"−1.5 to 0 eV": 0.25, "−0.3 to 0 eV": 0.74, "0 to 0.3 eV": 0.56, "0 to 1.5 eV": 2.43}, "shares_at_the_fermi_level_percent": {"Ce 4f": 80, "Ce 5d": 10, "Cm 6d": 5, "N 2p": 2, "Cm 5f": 2, "the rest": 1}, "states_at_the_fermi_level_per_eV_per_atom_of_its_element": {"Ce 5d": 0.18, "Ce 4f": 1.48, "Cm 6d": 0.2, "Cm 5f": 0.067, "N 2p": 0.03}}, "ground_state": {"method": "r²SCAN", "program": "our DFT code", "energy_above_hull_meV_per_atom": 4, "magnetic_order": "antiferromagnetic", "kind_of_order_is_decided_in_this_method": false}, "notes_on_the_results": {"notes": ["Within 1.5 eV of the Fermi level the density of states, per eV and atom and averaged over about 0.1 eV, is highest (4.94) at +1.10 eV. Within 1.5 eV of the Fermi level it is lowest (0.005) at −1.15 eV.", "The remaining notes are on the crystal's structure and ground state.", "The magnetic order is undecided, since the lowest states are too close to rank with confidence."]}, "run_times": {"this_property": ["Our DFT code, r²SCAN single point with density of states (12 atoms, 11×11×11 k-mesh, 19×19×19 k-mesh for the density of states, spin-polarised): 4.3 min on 16 vCPUs (Intel Xeon)."]}}